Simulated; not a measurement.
{"formula": "Li3CmAs2", "space_group": "P-3m1", "property": "plasma frequency and Fermi velocity", "method": {"name": "r²SCAN", "program": "The DFT code and BoltzTraP2 26.3.1", "known_error": "In our tests on 28 metals, its plasma frequencies missed the measured ones by 13% in the median and were mostly too high, most of all in the magnets Fe and FeSn, at 1.7 and 2.6 times the measured."}, "notes": ["In reality an actinide's 5f bands are much changed by spin–orbit coupling and by correlation, which are left out, so these figures are only a rough guide wherever those bands reach the Fermi level.", "These are the figures of the magnetic order that is given, and can change much with that order.", "The remaining notes are on the crystal's structure and ground state.", "Nearly all the compounds of Cm from which the hull is built are copies of like elements' compounds, so a missing competing phase is likelier than usual.", "r²SCAN can choose the wrong magnetic order in a metal."], "caution": "Some of these results are doubtful; see the notes after them.", "values": {"plasma_frequency_eV": null, "rms_fermi_velocity_1e5_m_per_s": null, "resistivity_times_mean_free_path_1e-16_ohm_m2": null, "spin_polarisation_of_current_percent": null}, "structure": {"cell": {"a": 4.264, "c": 6.875}, "sites": [["Li", "1a", 0, 0, 0], ["Li", "2d", "1/3", "2/3", 0.1441], ["Cm", "1b", 0, 0, 0.5], ["As", "2d", "1/3", "2/3", 0.7544]], "relaxed_in": "r²SCAN", "starting_structure": "a guess, made by putting other elements into another crystal's structure, with its cell estimated from like compounds, by learned potentials and a fit to DFT's volumes"}, "ground_state": {"method": "r²SCAN", "program": "dft", "energy_above_hull_meV_per_atom": 0, "magnetic_order": "ferromagnetic", "kind_of_order_is_decided_in_this_method": false}, "notes_on_the_results": {"notes": ["BoltzTraP2 interpolated the bands from 1648 irreducible k-points. The sums over the Fermi surface are at 300 K, without spin–orbit coupling. The plasma frequency is Drude's, unscreened. All electrons are taken to have one mean free path λ, which isn't calculated. Correlations that make electrons heavier are left out. The figures below failed a check, so they are only a guide, and aren't given as values.", "The plasma frequency is 0.35 eV in the ab plane and 0.49 along c, with a root mean square of 0.41. The root-mean-square velocity is 3.25 × 10⁵ m/s.", "The resistivity times λ is 1200 × 10⁻¹⁶ Ω m² in the ab plane and 800 along c, with a harmonic mean of 1000. A product of over 999 isn't given as a value, since it is only rough, and the k-mesh's noise can make it far too low.", "The mean plasma frequency is 0.41 eV for the majority spin and 0.00 eV for the minority spin, which add in squares. In these sums the two spins have 0.01 and 0.00 states per eV and atom. With one relaxation time, the current's spin polarisation is 100%, in favour of the majority spin.", "With under 0.02 states per eV and atom at the Fermi level the sums are unsure, since the k-meshes may miss or misjudge such small pockets of carriers.", "The remaining notes are on the crystal's structure and ground state.", "The magnetic order is undecided, since the lowest states are too close to rank with confidence.", "The gap depends on the order: in r²SCAN and on the same k-points, another state, with opposed spins and no net moment, has a gap of 0.49 eV.", "The ground state's bands, in r²SCAN, touch or overlap only slightly, and that functional can close a real gap."]}, "run_times": {"this_property": ["r²SCAN single point with band energies, 8 runs (6 atoms, 1,152 k-points, spin-polarised): from 16 s (bands at 94 k-points) to 48 s (bands at 824 k-points) on 16 vCPUs, summing to 4.7 min.", "BoltzTraP2, band interpolation and Boltzmann transport, 4 runs (6 atoms, 4 bands): from 7 s (94 irreducible k-points) to 26 s (1,648 irreducible k-points) on 4 vCPUs (AMD EPYC), summing to 48 s.", "Together these used 78 vCPU-minutes."]}}